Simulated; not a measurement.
{"title": "Ordered monolayers of R–Si(OH)₃ (R = dodecyl) on α-quartz SiO₂(10-10) with 7.6 vicinal silanols per nm²", "method": "Plane-wave PAW DFT in VASP 6.6.1, at 0 K with no vibrations. rev-vdW-DF2 relaxed the structures, and r²SCAN+rVV10, optB88-vdW and BEEF-vdW are single points on those. The three vdW-DFs use VASP's recommended PAW datasets at 500 eV, and r²SCAN+rVV10 harder ones at 600 eV. The single points have real-space projectors, a dipole correction and on a metal a finer mesh of k-points than the relaxations. Smearing is Gaussian, of 0.15 eV on a metal and otherwise 0.03, and energies are extrapolated to none. At each density, rigid molecules with extended chains were packed from random starts, the learned potential PET-MAD-S with D3 relaxed and varied the best of those, and DFT relaxed the lowest few. The free molecule is the lowest of up to four conformers, with its chain extended.", "known_errors": "This kind of calculation missed our marks against measured monolayers, each of which was compared at its measured density, or else at the one with the lowest energy per molecule. For 33 layers the change of work function was off by 0.5 to 0.6 eV (69 to 87%, by the functional), mostly too negative, which is about as poor as guessing one value. Only 8 of those were measured from a clean face, and there rev-vdW-DF2 was off by 0.4 eV (56%). The tilts of 22 were off by 23° (109%), mostly too large. The thicknesses of 13 were off by 18%, and the densities of 18 by 19%, both mostly too small. The energies are unchecked. A second, harder search of 55 random layers found a packing over 0.1 eV lower for 3 of them, by up to 0.3 eV (16%). It moved their changes of work function, which depend strongly on the packing, by about 0.14 eV (12%) on average, and by up to 1.6 eV. Finer k-points moved 16 layers' energies by at most 0.02 eV (0.3% on average). The layer is a perfect crystal with at most three molecules in its cell, on a flat face. So small a cell can space the heads unevenly, which overstates a layer's crowding. A real layer has disordered chains, domains and pinholes, and may rebuild the face, as thiolates do on Cu, Ag and Au by binding adatoms. The search started from the stated form of the head, with acidic protons free to move, so another form may be lower. No barrier to forming the layer, or to its falling apart, was calculated. The energies leave out the entropy that a gas loses on binding, and any solvent, so they don't by themselves say which density forms. Its silanols aren't condensed with each other, as a real silane layer's partly are.", "face": {"name": "α-quartz SiO₂(10-10) with 7.6 vicinal silanols per nm²", "made": "The slab was cut from the bulk crystal, with six planes of Si. Its lowest layers are held at the bulk's places, and their cut bonds are capped with OH. Its top was annealed with the learned potential PET-MAD-S 1.6, and r²SCAN+rVV10 then chose among several forms. It keeps the lattice constants of r²SCAN+rVV10, and was relaxed again in each layer's own cell."}, "molecule": {"formula": "C₁₂H₂₈O₃Si", "smiles": "O[Si](O)(O)CCCCCCCCCCCC", "R": "dodecyl"}, "equation": "O–H* + R–Si(OH)₃ → O–Si(OH)₂R* + H₂O", "notation": "* marks what is on the face, and a negative energy is downhill from the clean face and the gas. A tilt is from the face's normal, and the thickness runs from the clean face's highest atom to each molecule's highest, both other than H, and is averaged over the cell's molecules. The change of work function is that of the vacuum level over the face, against that under the slab. It leaves out band bending.", "layers": [{"molecules_per_nm²": 3.82, "area_per_molecule_Å²": 26.2, "molecules_in_the_cell": 1, "k_points": "4×3", "energy_of_the_equation_per_molecule_eV": {"rev-vdW-DF2": -1.55, "r²SCAN+rVV10": -1.61, "optB88-vdW": -2.08, "BEEF-vdW": -1.09}, "energy_per_area_in_rev-vdW-DF2_eV_per_nm²": -5.9, "change_of_work_function_eV": {"rev-vdW-DF2": -0.2, "r²SCAN+rVV10": -0.18, "optB88-vdW": -0.2, "BEEF-vdW": -0.21}, "tilt_of_each_tail_degrees": [48], "thickness_Å": 12.1, "gauche_bonds_within_the_cell's_tails": 0, "each_molecule's_bonds_to_the_face_Å": ["Si–O 1.71"], "packings_relaxed_with_the_potential": 80, "DFT's_other_packings_above_it_eV_per_molecule": [0.1, 0.13]}], "structure_of_one_layer": {"molecules_per_nm²": 3.82, "cell_Å": [[4.261, -2.353, 0.0], [2.599, 4.706, 0.0], [0.0, 0.0, 48.0]], "atoms_Å": ["Si 2.84 0.48 2.17 held", "O 4.24 1.07 2.73 held", "O 1.74 0.40 3.33 held", "O 2.33 3.49 3.90 held", "Si 5.00 1.33 4.12 held", "Si 1.14 -0.63 4.43 held", "O 4.76 2.84 4.66", "O 4.45 0.28 5.24", "O 0.94 0.15 5.84", "Si 5.00 -0.70 6.41", "O 2.18 2.20 6.94", "O 3.93 -0.73 7.64", "O 4.55 2.27 8.08", "Si 2.97 2.47 8.34", "Si 5.94 2.87 8.69", "O 2.72 4.00 8.86", "O 2.27 1.44 1.00 held", "H 1.33 1.63 1.06 held", "O 3.29 -0.99 1.61 held", "H 5.25 3.17 1.15 held", "O 2.43 1.48 9.53", "H 2.73 0.54 9.65", "O 3.08 -1.05 10.11", "Si 3.75 -1.19 11.67", "O 5.16 -0.35 11.59", "O 4.03 -2.79 11.89", "C 2.77 -0.45 13.06", "C 3.21 0.93 13.57", "C 2.35 1.38 14.76", "C 2.67 2.78 15.28", "C 1.82 3.18 16.48", "C 2.09 4.60 16.97", "C 1.24 5.00 18.18", "C 1.51 6.42 18.68", "C 0.66 6.80 19.90", "C 0.93 8.21 20.41", "C 0.08 8.59 21.63", "C 0.37 10.00 22.14", "H 5.77 -0.55 10.82", "H 3.34 -3.49 11.89", "H 2.87 -1.19 13.88", "H 1.70 -0.45 12.80", "H 3.14 1.68 12.77", "H 4.27 0.90 13.88", "H 1.28 1.33 14.46", "H 2.46 0.64 15.58", "H 3.75 2.84 15.55", "H 2.53 3.51 14.46", "H 0.75 3.08 16.22", "H 1.99 2.47 17.31", "H 1.91 5.32 16.15", "H 3.16 4.71 17.23", "H 0.17 4.89 17.93", "H 1.43 4.28 19.00", "H 1.32 7.14 17.87", "H 2.58 6.52 18.93", "H -0.41 6.69 19.65", "H 0.85 6.07 20.72", "H 2.00 8.31 20.67", "H 0.74 8.94 19.60", "H 0.26 7.86 22.44", "H -0.99 8.50 21.37", "H -0.26 10.27 23.00", "H 0.20 10.75 21.35", "H 1.43 10.10 22.45"]}, "run_times": ["rev-vdW-DF2 relaxation of a molecule in VASP, with the learned potential PET-MAD-S choosing the steps (44 atoms): 542 s on 32 vCPUs (AMD EPYC).", "single points of a molecule in VASP, in rev-vdW-DF2, optB88-vdW, BEEF-vdW (44 atoms): 470 s on 32 vCPUs (AMD EPYC).", "single points of a molecule in VASP, in r²SCAN+rVV10 (44 atoms): 530 s on 32 vCPUs (AMD EPYC).", "rev-vdW-DF2 relaxation of a molecule in VASP, with the learned potential PET-MAD-S choosing the steps (3 atoms): 206 s on 8 vCPUs (AMD EPYC).", "single points of a molecule in VASP, in rev-vdW-DF2, optB88-vdW, BEEF-vdW (3 atoms): 410 s on 8 vCPUs (AMD EPYC).", "single points of a molecule in VASP, in r²SCAN+rVV10 (3 atoms): 295 s on 8 vCPUs (AMD EPYC).", "search over packings with the learned potential PET-MAD-S and D3 (65 atoms): 466 s on 16 vCPUs (AMD EPYC).", "rev-vdW-DF2 relaxation in VASP, with the learned potential PET-MAD-S choosing the steps, 3 runs (65 atoms): 309 to 362 s each on 32 vCPUs (AMD EPYC, Intel Xeon).", "rev-vdW-DF2 relaxation in VASP, with the learned potential PET-MAD-S choosing the steps, 2 runs (24 atoms): 505 to 896 s each on 16 vCPUs (AMD EPYC).", "single points in VASP, in rev-vdW-DF2, optB88-vdW, BEEF-vdW (65 atoms): 264 s on 32 vCPUs (AMD EPYC).", "single points in VASP, in r²SCAN+rVV10, 2 runs (24 to 65 atoms): 267 to 372 s each on 32 vCPUs (AMD EPYC).", "single points in VASP, in rev-vdW-DF2, with spin (65 atoms): 344 s on 32 vCPUs (AMD EPYC).", "single points in VASP, in rev-vdW-DF2, optB88-vdW, BEEF-vdW (24 atoms): 448 s on 16 vCPUs (AMD EPYC)."]}